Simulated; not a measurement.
{"material": "F-43m CdTe(110) on Fd-3m ZnAl₂O₄(110)", "family": "junctions of semiconductors and insulators", "design": {"substrate": "ZnAl2O4", "film": "CdTe", "fit": 1}, "method": "One abrupt interface between two stoichiometric slabs in vacuum, at 0 K, with the film strained to the substrate. Indices are on the axes of each space group's standard setting. Each crystal was relaxed beforehand in r²SCAN+rVV10 in VASP. The learned potential PET-MAD ranked its faces and endings, and with D3 chose the arrangement, and but for magnetic metals and some other magnets set the film's thinning and inner displacements and each slab's far face, which DFT holds as they are. r²SCAN+rVV10 in our DFT code (PAW, 480 eV, dipole correction) relaxed up to 6 Å on each side of the interface, and the same atoms of each slab alone, for up to three pairs of endings. The values are those of the pair with the highest work of separation less the cost of its two cuts, which is the potential's less what the bare slabs gain in DFT. Band edges are those of the unstrained bulk crystals in HSE06, plus any spin–orbit shift from r²SCAN in VASP, lined up by the atoms' potentials in each slab's middle, and followed to the interface along any field there.", "check_against_measurements": {"summary": "The valence offsets were compared with published measurements on 103 pairs, whatever face was measured, and the conduction offsets on 40, many of them derived from measured gaps. They were 0.91 and 0.93 eV off (root mean square). Half of the valence offsets were within 0.38 eV, but 19 missed by over 1 eV, and the worst by 3.9 eV. Sorted afterwards, those with a face that is said to be made neutral by a partly filled plane, or with a warning of a field, did no better than predicting no change, and those with a gap of over 6 eV were about 1.2 eV off. The work and the dipole are unchecked. About a fifth of the library was added after this comparison: most of its magnets, ordered alloys and semimetals, every crystal of over 24 atoms, and those with Pr, Nd or a noble gas.", "properties": {"valence offset": {"bar": "missed, with a mean error in a change of 0.92 eV, against a bar of 0.35 and 1.76 for predicting no change", "least_change_taken_as_resolved": "0.95 eV"}, "conduction offset": {"bar": "missed, with a mean error in a change of 0.70 eV, against a bar of 0.35 and 1.42 for predicting no change", "least_change_taken_as_resolved": "0.95 eV"}}}, "known_limit": "Our DFT code often warns that a k-mesh, which is shifted off Γ, lacks the crystal's symmetry. For 107 bulk crystals with that warning, the HSE06 gaps were within 0.1 eV of VASP's. Its effect on the slabs is untested.", "warnings": ["Nothing tests how far the two crystals would react in time, or whether this interface could be grown. Other faces, endings or oxygen contents can give very different values."], "caution": "Some of these results are doubtful; see the notes after them.", "substrate": {"formula": "ZnAl2O4", "space_group": "Fd-3m", "lattice_lengths_A": [8.061, 8.061, 8.061], "face": "(110)", "cells_in_the_ending": 1, "outer_planes_before_relaxing": "AlO, O at 0.3 Å, Zn₂Al₂O₄ at 1.6 Å, Al₂O₂ at 2.9 Å (the cut goes through a plane of Al₂O₂, and leaves it partly filled, with AlO)", "on_the_relaxed_bare_face": "each element's outermost atom lies at a depth of 0.0 Å for O, 0.5 Å for Al and 1.3 Å for Zn", "hse06_gap_eV": 6.04, "r2scan_rvv10_gap_without_spin_orbit_coupling_eV": 4.76, "spin_orbit_coupling_included": true, "bare_ionisation_energy_eV": 8.56, "bare_electron_affinity_eV": 2.52}, "film": {"formula": "CdTe", "space_group": "F-43m", "lattice_lengths_A": [6.527, 6.527, 6.527], "face": "(110)", "cells_in_the_ending": 1, "outer_planes_before_relaxing": "CdTe, CdTe at 2.3 Å", "on_the_relaxed_bare_face": "each element's outermost atom lies at a depth of 0.0 Å for Te and 0.8 Å for Cd", "note": "The lattice lengths are the unstrained crystal's, and the bare levels the strained film's.", "hse06_gap_eV": 1.29, "r2scan_rvv10_gap_without_spin_orbit_coupling_eV": 1.17, "spin_orbit_coupling_included": true, "bare_ionisation_energy_eV": 5.46, "bare_electron_affinity_eV": 4.17}, "fit": "3 cells of CdTe(110) on 2 of ZnAl₂O₄(110), with [1-1-2] along [001], in 91.9 Å² and 256 atoms; the film is strained by +0.8% and +0.8% in the plane and −0.6% along its normal", "values": {"valence_offset_eV": 2.52, "conduction_offset_eV": -2.23, "work_of_separation_J_per_m2": 0.52, "shortest_distance_across_A": 2.22, "interface_dipole_eV": -0.59, "alignment": "straddling (type I), with the lower conduction edge in CdTe and the higher valence edge in CdTe"}, "standard_errors": {}, "definitions": {"valence_offset_eV": "The film's valence edge less the substrate's.", "conduction_offset_eV": "The film's conduction edge less the substrate's.", "work_of_separation_J_per_m2": "The energy to part the interface into two relaxed slabs, with the film still strained.", "shortest_distance_across_A": "The shortest distance between an atom of the substrate and one of the film.", "interface_dipole_eV": "How far joining raises the film's levels against the substrate's, from where a common vacuum level puts them."}, "search": ["the learned potential PET-MAD, with D3's dispersion, relaxed 32 placings, and has a work of separation of 0.52 J/m² for this one", "ZnAl₂O₄ ends, before relaxing and in one cell of its face, in AlO, O at 0.3 Å, Zn₂Al₂O₄ at 1.6 Å, Al₂O₂ at 2.9 Å (the cut goes through a plane of Al₂O₂, and leaves it partly filled, with AlO)", "CdTe ends, before relaxing and in one cell of its face, in CdTe, CdTe at 2.3 Å"], "other_endings": [], "bonding": "shortest distance across 2.22 Å (Cd–O, the film's atom first); contacts within 1.17 times their covalent radii and 0.7 Å of both atoms' shortest: Cd–O 2.2 per nm² at 2.22–2.30 Å, Te–Al 1.1 per nm² at 2.65 Å", "structure": {"cell_A": [[0.0, 8.061, 0.0], [-11.4, 0.0, 0.0], [0.0, 0.0, 56.0]], "symbols": "O Al O Zn Zn Al Al O O O O O O Al Al O O Zn Zn Al Al O O O O O O Al Al O O Zn Zn Al Al O O O O O O Al Al O O Zn Zn Al Al O O O O O O Al Al O O Zn Zn Al Al O O O O O O Al Al O O Zn Zn Al Al O O O O O O Al Al O O Zn Zn Al Al O O O O O Al O O Al O Zn Zn Al Al O O O O O O Al Al O O Zn Zn Al Al O O O O O O Al Al O O Zn Zn Al Al O O O O O O Al Al O O Zn Zn Al Al O O O O O O Al Al O O Zn Zn Al Al O O O O O O Al Al O O Zn Zn Al Al O O O O O O Al Al O O Zn Zn Al Al O O O O O Al O Cd Te Cd Te Cd Te Cd Te Cd Te Cd Te Cd Te Cd Te Cd Te Cd Te Cd Te Cd Te Cd Te Cd Te Cd Te Cd Te Cd Te Cd Te Cd Te Cd Te Cd Te Cd Te Cd Te Cd Te Cd Te Cd Te Cd Te Cd Te Cd Te Cd Te", "substrate_atoms": 196, "positions_from_the_learned_potential_A": [[-2.83, 4.61, 6.6], [-2.85, 3.01, 7.13], [-2.85, 1.2, 7.09], [-2.85, 5.99, 7.91], [-5.7, 3.91, 8.49], [-4.13, 0.88, 8.43], [-1.57, 0.88, 8.43], [-1.53, 2.83, 8.37], [-1.37, 7.19, 8.36], [-4.17, 2.83, 8.36], [-4.33, 7.19, 8.36], [-2.85, 1.16, 9.71], [-5.7, 0.92, 9.42], [-5.7, 7.0, 9.56], [-2.85, 3.04, 9.83], [-2.85, 4.9, 9.87], [-5.7, 5.15, 9.87], [-5.7, 1.97, 11.13], [-2.85, 7.97, 11.21], [-1.44, 5.07, 11.14], [-4.26, 5.07, 11.14], [-4.46, 6.94, 11.14], [-4.14, 3.13, 11.17], [-1.24, 6.94, 11.14], [-1.56, 3.14, 11.17], [-5.7, 5.15, 12.41], [-2.85, 4.92, 12.41], [-2.85, 3.02, 12.57], [-5.7, 7.05, 12.57], [-5.7, 0.89, 12.73], [-2.85, 1.12, 12.73], [-2.85, 6.05, 14.0], [-5.7, 4.03, 14.0], [-4.28, 1.01, 14.0], [-1.42, 1.01, 14.0], [-1.59, 2.91, 14.0], [-1.26, 7.17, 14.0], [-4.11, 2.91, 14.0], [-4.44, 7.17, 14.0], [-2.85, 1.12, 15.26], [-5.7, 0.89, 15.26], [-5.7, 7.05, 15.42], [-2.85, 3.02, 15.42], [-2.85, 4.92, 15.58], [-5.7, 5.15, 15.58], [-5.7, 2.02, 16.85], [-2.85, 0.0, 16.85], [-1.42, 5.04, 16.85], [-4.28, 5.04, 16.85], [-4.44, 6.94, 16.85], [-4.11, 3.14, 16.85], [-1.26, 6.94, 16.85], [-1.59, 3.14, 16.85], [-5.7, 5.15, 18.11], [-2.85, 4.92, 18.11], [-2.85, 3.02, 18.27], [-5.7, 7.05, 18.27], [-5.7, 0.89, 18.43], [-2.85, 1.12, 18.43], [-2.85, 6.05, 19.7], [-5.7, 4.03, 19.7], [-4.28, 1.01, 19.7], [-1.42, 1.01, 19.7], [-1.59, 2.91, 19.7], [-1.26, 7.17, 19.7], [-4.11, 2.91, 19.7], [-4.44, 7.17, 19.7], [-2.85, 1.12, 20.96], [-5.7, 0.89, 20.96], [-5.7, 7.05, 21.12], [-2.85, 3.02, 21.12], [-2.85, 4.92, 21.28], [-5.7, 5.15, 21.28], [-5.7, 2.01, 22.54], [-2.85, 7.98, 22.48], [-1.44, 5.06, 22.54], [-4.29, 5.05, 22.55], [-4.44, 6.92, 22.53], [-4.13, 3.14, 22.49], [-1.24, 6.95, 22.57], [-1.57, 3.14, 22.55], [-5.69, 5.12, 23.85], [-2.86, 4.92, 23.82], [-2.91, 3.05, 23.87], [-5.67, 6.99, 24.06], [-5.68, 0.87, 24.13], [-2.82, 1.18, 23.99], [-2.9, 5.99, 25.53], [-5.87, 4.2, 25.58], [-4.19, 0.92, 25.23], [-1.59, 0.91, 25.3], [-1.64, 3.01, 25.41], [-1.38, 7.2, 25.31], [-4.3, 2.8, 25.23], [-4.33, 7.22, 25.3], [-2.84, 1.24, 26.6], [-3.08, 3.04, 26.51], [-3.63, 4.64, 26.91], [-8.53, 4.61, 6.6], [-8.55, 3.01, 7.13], [-8.55, 1.2, 7.09], [-8.55, 5.99, 7.91], [-0.0, 3.91, 8.49], [-9.83, 0.88, 8.43], [-7.27, 0.88, 8.43], [-7.23, 2.83, 8.37], [-7.07, 7.19, 8.36], [-9.87, 2.83, 8.36], [-10.03, 7.19, 8.36], [-8.55, 1.16, 9.71], [-11.4, 0.92, 9.42], [-11.4, 7.0, 9.56], [-8.55, 3.04, 9.83], [-8.55, 4.9, 9.87], [-11.4, 5.15, 9.87], [-0.0, 1.97, 11.13], [-8.55, 7.97, 11.21], [-7.14, 5.07, 11.14], [-9.96, 5.07, 11.14], [-10.16, 6.94, 11.14], [-9.84, 3.13, 11.17], [-6.94, 6.94, 11.14], [-7.26, 3.14, 11.17], [0.0, 5.15, 12.41], [-8.55, 4.92, 12.41], [-8.55, 3.02, 12.57], [0.0, 7.05, 12.57], [0.0, 0.89, 12.73], [-8.55, 1.12, 12.73], [-8.55, 6.05, 14.0], [0.0, 4.03, 14.0], [-9.98, 1.01, 14.0], [-7.12, 1.01, 14.0], [-7.29, 2.91, 14.0], [-6.96, 7.17, 14.0], [-9.81, 2.91, 14.0], [-10.14, 7.17, 14.0], [-8.55, 1.12, 15.26], [0.0, 0.89, 15.26], [0.0, 7.05, 15.42], [-8.55, 3.02, 15.42], [-8.55, 4.92, 15.58], [0.0, 5.15, 15.58], [0.0, 2.02, 16.85], [-8.55, 0.0, 16.85], [-7.12, 5.04, 16.85], [-9.98, 5.04, 16.85], [-10.14, 6.94, 16.85], [-9.81, 3.14, 16.85], [-6.96, 6.94, 16.85], [-7.29, 3.14, 16.85], [0.0, 5.15, 18.11], [-8.55, 4.92, 18.11], [-8.55, 3.02, 18.27], [0.0, 7.05, 18.27], [0.0, 0.89, 18.43], [-8.55, 1.12, 18.43], [-8.55, 6.05, 19.7], [0.0, 4.03, 19.7], [-9.98, 1.01, 19.7], [-7.12, 1.01, 19.7], [-7.29, 2.91, 19.7], [-6.96, 7.17, 19.7], [-9.81, 2.91, 19.7], [-10.14, 7.17, 19.7], [-8.55, 1.12, 20.96], [0.0, 0.89, 20.96], [0.0, 7.05, 21.12], [-8.55, 3.02, 21.12], [-8.55, 4.92, 21.28], [0.0, 5.15, 21.28], [-0.0, 1.97, 22.56], [-8.55, 7.96, 22.46], [-7.12, 5.05, 22.56], [-9.96, 5.06, 22.55], [-10.17, 6.94, 22.57], [-9.84, 3.14, 22.55], [-6.95, 6.92, 22.53], [-7.28, 3.14, 22.5], [-0.0, 5.13, 23.84], [-8.55, 4.9, 23.82], [-8.51, 3.03, 23.89], [-11.4, 6.98, 24.14], [-11.4, 1.03, 24.4], [-8.61, 1.14, 23.97], [-8.45, 6.0, 25.55], [-11.37, 3.86, 25.21], [-9.8, 0.88, 25.31], [-7.21, 0.89, 25.15], [-7.18, 2.71, 25.23], [-7.02, 7.22, 25.26], [-9.76, 2.93, 25.47], [-10.03, 7.17, 25.36], [-8.47, 1.08, 26.58], [-8.32, 3.08, 26.63], [-7.54, 4.68, 26.68], [-7.77, 4.83, 48.61], [-5.12, 4.55, 49.4], [-8.08, 0.37, 47.0], [-9.03, 3.05, 46.89], [-8.05, 4.45, 44.64], [-5.21, 4.43, 44.64], [-4.25, 5.79, 42.34], [-9.01, 3.09, 42.34], [-8.05, 4.45, 40.05], [-5.21, 4.43, 40.05], [-8.05, 0.42, 37.76], [-9.01, 3.09, 37.76], [-8.05, 4.45, 35.46], [-5.21, 4.43, 35.46], [-8.05, 0.42, 33.17], [-9.01, 3.09, 33.17], [-7.85, 4.51, 30.97], [-5.06, 4.49, 30.78], [-8.01, 0.27, 28.67], [-9.15, 2.88, 29.13], [-0.17, 7.52, 48.61], [-8.92, 7.24, 49.4], [-0.48, 3.06, 47.0], [-1.43, 5.74, 46.89], [-0.45, 7.13, 44.64], [-9.01, 7.12, 44.64], [-8.05, 0.42, 42.34], [-1.41, 5.77, 42.34], [-0.45, 7.13, 40.05], [-9.01, 7.12, 40.05], [-0.45, 3.1, 37.76], [-1.41, 5.77, 37.76], [-0.45, 7.13, 35.46], [-9.01, 7.12, 35.46], [-0.45, 3.1, 33.17], [-1.41, 5.77, 33.17], [-0.42, 7.14, 30.87], [-9.0, 7.06, 30.93], [-0.44, 3.58, 29.41], [-1.02, 6.02, 28.39], [-3.97, 2.14, 48.61], [-1.32, 1.86, 49.4], [-4.28, 5.74, 47.0], [-5.23, 0.36, 46.89], [-4.25, 1.76, 44.64], [-1.41, 1.74, 44.64], [-0.45, 3.1, 42.34], [-5.21, 0.4, 42.34], [-4.25, 1.76, 40.05], [-1.41, 1.74, 40.05], [-4.25, 5.79, 37.76], [-5.21, 0.4, 37.76], [-4.25, 1.76, 35.46], [-1.41, 1.74, 35.46], [-4.25, 5.79, 33.17], [-5.21, 0.4, 33.17], [-4.5, 1.7, 30.74], [-1.61, 1.67, 30.98], [-3.89, 6.01, 28.64], [-5.28, 0.41, 28.39]], "relaxed_positions_A": [[-2.83, 4.61, 6.6], [-2.85, 3.01, 7.13], [-2.85, 1.2, 7.09], [-2.85, 5.99, 7.91], [-5.7, 3.91, 8.49], [-4.13, 0.88, 8.43], [-1.57, 0.88, 8.43], [-1.53, 2.83, 8.37], [-1.37, 7.19, 8.36], [-4.17, 2.83, 8.36], [-4.33, 7.19, 8.36], [-2.85, 1.16, 9.71], [-5.7, 0.92, 9.42], [-5.7, 7.0, 9.56], [-2.85, 3.04, 9.83], [-2.85, 4.9, 9.87], [-5.7, 5.15, 9.87], [-5.7, 1.97, 11.13], [-2.85, 7.97, 11.21], [-1.44, 5.07, 11.14], [-4.26, 5.07, 11.14], [-4.46, 6.94, 11.14], [-4.14, 3.13, 11.17], [-1.24, 6.94, 11.14], [-1.56, 3.14, 11.17], [-5.7, 5.15, 12.41], [-2.85, 4.92, 12.41], [-2.85, 3.02, 12.57], [-5.7, 7.05, 12.57], [-5.7, 0.89, 12.73], [-2.85, 1.12, 12.73], [-2.85, 6.05, 14.0], [-5.7, 4.03, 14.0], [-4.28, 1.01, 14.0], [-1.42, 1.01, 14.0], [-1.59, 2.91, 14.0], [-1.26, 7.17, 14.0], [-4.11, 2.91, 14.0], [-4.44, 7.17, 14.0], [-2.85, 1.12, 15.26], [-5.7, 0.89, 15.26], [-5.7, 7.05, 15.42], [-2.85, 3.02, 15.42], [-2.85, 4.92, 15.58], [-5.7, 5.15, 15.58], [-5.7, 2.02, 16.85], [-2.85, 0.0, 16.85], [-1.42, 5.04, 16.85], [-4.28, 5.04, 16.85], [-4.44, 6.94, 16.85], [-4.11, 3.14, 16.85], [-1.26, 6.94, 16.85], [-1.59, 3.14, 16.85], [-5.7, 5.15, 18.11], [-2.85, 4.92, 18.11], [-2.85, 3.02, 18.27], [-5.7, 7.05, 18.27], [-5.7, 0.89, 18.43], [-2.85, 1.12, 18.43], [-2.85, 6.05, 19.7], [-5.7, 4.03, 19.7], [-4.28, 1.01, 19.7], [-1.42, 1.01, 19.7], [-1.59, 2.91, 19.7], [-1.26, 7.17, 19.7], [-4.11, 2.91, 19.7], [-4.44, 7.17, 19.7], [-2.85, 1.12, 20.96], [-5.7, 0.89, 20.96], [-5.7, 7.05, 21.12], [-2.85, 3.02, 21.12], [-2.85, 4.92, 21.28], [-5.7, 5.15, 21.28], [-5.7, 2.01, 22.56], [-2.85, 7.99, 22.5], [-1.44, 5.06, 22.55], [-4.29, 5.05, 22.55], [-4.44, 6.92, 22.53], [-4.13, 3.14, 22.49], [-1.24, 6.94, 22.56], [-1.57, 3.14, 22.54], [-5.69, 5.12, 23.85], [-2.86, 4.92, 23.82], [-2.9, 3.05, 23.88], [-5.67, 6.99, 24.07], [-5.67, 0.86, 24.14], [-2.83, 1.18, 24.01], [-2.89, 5.98, 25.55], [-5.87, 4.19, 25.59], [-4.2, 0.92, 25.25], [-1.59, 0.9, 25.3], [-1.64, 3.0, 25.41], [-1.38, 7.19, 25.31], [-4.29, 2.81, 25.24], [-4.32, 7.21, 25.3], [-2.84, 1.24, 26.61], [-3.07, 3.04, 26.52], [-3.59, 4.64, 26.93], [-8.53, 4.61, 6.6], [-8.55, 3.01, 7.13], [-8.55, 1.2, 7.09], [-8.55, 5.99, 7.91], [-0.0, 3.91, 8.49], [-9.83, 0.88, 8.43], [-7.27, 0.88, 8.43], [-7.23, 2.83, 8.37], [-7.07, 7.19, 8.36], [-9.87, 2.83, 8.36], [-10.03, 7.19, 8.36], [-8.55, 1.16, 9.71], [-11.4, 0.92, 9.42], [-11.4, 7.0, 9.56], [-8.55, 3.04, 9.83], [-8.55, 4.9, 9.87], [-11.4, 5.15, 9.87], [-0.0, 1.97, 11.13], [-8.55, 7.97, 11.21], [-7.14, 5.07, 11.14], [-9.96, 5.07, 11.14], [-10.16, 6.94, 11.14], [-9.84, 3.13, 11.17], [-6.94, 6.94, 11.14], [-7.26, 3.14, 11.17], [0.0, 5.15, 12.41], [-8.55, 4.92, 12.41], [-8.55, 3.02, 12.57], [0.0, 7.05, 12.57], [0.0, 0.89, 12.73], [-8.55, 1.12, 12.73], [-8.55, 6.05, 14.0], [0.0, 4.03, 14.0], [-9.98, 1.01, 14.0], [-7.12, 1.01, 14.0], [-7.29, 2.91, 14.0], [-6.96, 7.17, 14.0], [-9.81, 2.91, 14.0], [-10.14, 7.17, 14.0], [-8.55, 1.12, 15.26], [0.0, 0.89, 15.26], [0.0, 7.05, 15.42], [-8.55, 3.02, 15.42], [-8.55, 4.92, 15.58], [0.0, 5.15, 15.58], [0.0, 2.02, 16.85], [-8.55, 0.0, 16.85], [-7.12, 5.04, 16.85], [-9.98, 5.04, 16.85], [-10.14, 6.94, 16.85], [-9.81, 3.14, 16.85], [-6.96, 6.94, 16.85], [-7.29, 3.14, 16.85], [0.0, 5.15, 18.11], [-8.55, 4.92, 18.11], [-8.55, 3.02, 18.27], [0.0, 7.05, 18.27], [0.0, 0.89, 18.43], [-8.55, 1.12, 18.43], [-8.55, 6.05, 19.7], [0.0, 4.03, 19.7], [-9.98, 1.01, 19.7], [-7.12, 1.01, 19.7], [-7.29, 2.91, 19.7], [-6.96, 7.17, 19.7], [-9.81, 2.91, 19.7], [-10.14, 7.17, 19.7], [-8.55, 1.12, 20.96], [0.0, 0.89, 20.96], [0.0, 7.05, 21.12], [-8.55, 3.02, 21.12], [-8.55, 4.92, 21.28], [0.0, 5.15, 21.28], [-0.0, 1.97, 22.58], [-8.54, 7.96, 22.47], [-7.12, 5.05, 22.56], [-9.96, 5.06, 22.55], [-10.17, 6.94, 22.57], [-9.84, 3.13, 22.55], [-6.95, 6.92, 22.53], [-7.27, 3.14, 22.5], [0.0, 5.13, 23.84], [-8.55, 4.9, 23.82], [-8.51, 3.02, 23.9], [-11.39, 6.98, 24.14], [-11.39, 1.01, 24.39], [-8.6, 1.14, 23.97], [-8.45, 6.0, 25.57], [-11.37, 3.85, 25.21], [-9.8, 0.87, 25.31], [-7.2, 0.88, 25.16], [-7.18, 2.71, 25.22], [-7.02, 7.21, 25.27], [-9.75, 2.92, 25.45], [-10.02, 7.16, 25.35], [-8.47, 1.09, 26.58], [-8.33, 3.07, 26.63], [-7.54, 4.67, 26.69], [-7.77, 4.85, 48.62], [-5.12, 4.57, 49.41], [-8.08, 0.39, 47.01], [-9.04, 3.07, 46.9], [-8.05, 4.47, 44.65], [-5.21, 4.45, 44.65], [-4.25, 5.81, 42.35], [-9.01, 3.11, 42.35], [-8.05, 4.47, 40.06], [-5.21, 4.45, 40.06], [-8.05, 0.44, 37.77], [-9.01, 3.11, 37.77], [-8.05, 4.47, 35.47], [-5.21, 4.45, 35.47], [-8.05, 0.44, 33.18], [-9.01, 3.11, 33.18], [-7.86, 4.51, 30.98], [-5.07, 4.51, 30.78], [-8.03, 0.3, 28.7], [-9.21, 2.91, 29.12], [-0.17, 7.54, 48.62], [-8.92, 7.25, 49.41], [-0.48, 3.08, 47.01], [-1.44, 5.76, 46.9], [-0.45, 7.15, 44.65], [-9.01, 7.14, 44.65], [-8.05, 0.44, 42.35], [-1.41, 5.79, 42.35], [-0.45, 7.15, 40.06], [-9.01, 7.14, 40.06], [-0.45, 3.12, 37.77], [-1.41, 5.79, 37.77], [-0.45, 7.15, 35.47], [-9.01, 7.14, 35.47], [-0.45, 3.12, 33.18], [-1.41, 5.79, 33.18], [-0.43, 7.16, 30.91], [-9.01, 7.06, 30.95], [-0.48, 3.64, 29.44], [-1.03, 6.08, 28.41], [-3.97, 2.16, 48.62], [-1.32, 1.88, 49.41], [-4.28, 5.76, 47.01], [-5.24, 0.38, 46.9], [-4.25, 1.78, 44.65], [-1.41, 1.76, 44.65], [-0.45, 3.12, 42.35], [-5.21, 0.42, 42.35], [-4.25, 1.78, 40.06], [-1.41, 1.76, 40.06], [-4.25, 5.81, 37.77], [-5.21, 0.42, 37.77], [-4.25, 1.78, 35.47], [-1.41, 1.76, 35.47], [-4.25, 5.81, 33.18], [-5.21, 0.42, 33.18], [-4.51, 1.71, 30.75], [-1.62, 1.69, 30.99], [-3.91, 6.04, 28.63], [-5.3, 0.45, 28.36]], "largest_force_eV_per_A": 0.063}, "notes_on_the_results": {"warnings": ["ZnAl₂O₄'s bare levels, and so the dipole, are those of its partly filled plane, and may be far from a real surface's. So may the line-up, where the crystals hardly bond."]}, "run_times": ["structure search with the learned potential PET-MAD and D3 (256 atoms): 847 s on 16 vCPUs (AMD EPYC).", "r²SCAN+rVV10 potentials and edges of a bulk crystal in our DFT code, 2 runs (2 to 14 atoms): 4 to 7 s each on 16 vCPUs (AMD EPYC).", "HSE06 band edges of a bulk crystal in our DFT code, 2 runs (2 to 14 atoms): 9 s each on 16 vCPUs (AMD EPYC).", "r²SCAN+rVV10 relaxation of a slab in our DFT code, 3 runs (60 to 256 atoms): 84 to 562 s each on 16 vCPUs (AMD EPYC, Intel Xeon).", "r²SCAN+rVV10 single point of a slab in our DFT code, 3 runs (60 to 256 atoms): 63 to 1,484 s each on 16 vCPUs (AMD EPYC, Intel Xeon)."]}